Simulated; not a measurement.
{"subject": "Segregation of Si to the Σ9 (114)[1-10] symmetric tilt boundary of Cu (fcc)", "series": ["Guests at the Σ9 (114)[1-10] symmetric tilt boundary of Cu (fcc), in which the guest changes", "Si at the grain boundaries of Cu (fcc), in which the boundary changes", "Si at the Σ9 (114)[1-10] symmetric tilt boundary of fcc metals, in which the host changes"], "method": "Plane-wave PAW r²SCAN, at a cutoff of 450 eV, with no spin–orbit coupling, zero-point energy or entropy. The periodic cell has 216 sites and one guest for every 1.08 nm² of the boundary, 10.1 Å from its images. Its size is fixed, and its second boundary, whose atoms are held, is 11.5 Å away. The learned potential PET-MAD proposed forms at the boundary from 66 starts. r²SCAN relaxed 8 of those forms, mostly the likeliest to be lowest. The perfect crystal, in a cell of 108 sites, was searched likewise. The starts had the guest both on sites and in holes, and an atom that it replaces goes to the perfect crystal. A guest beside a vacancy wasn't tried, and a large one may lie lower there. Relaxations ran to 0.015 eV/Å, looser than the program's default, on 4 k-points with a Gaussian smearing of 0.25 eV. Each energy is a single point on 24 k-points, at a smearing of 0.15 eV, with a search for lower electronic states, extrapolated to no smearing. In those the program solves a few k-points and interpolates to the rest, which isn't its default, and the search's trials take a coarser mesh. The other cells' meshes are about as dense. The other methods are such single points on r²SCAN's lowest structures, scaled to their own volume of Cu: PBEsol (360 eV, lengths × 0.9964) and RPBE (360 eV, lengths × 1.0269). Neighbours are an element's atoms up to 1.25 times as far as its nearest. A segregation energy is a form's energy less that of the guest's lowest form in the perfect crystal, so a negative one means that the boundary binds it. Whether the guest would dissolve or precipitate isn't tested.", "known_errors": "In our tests on 14 cases in metals, twice the area moved the lowest segregation energy by 0.04 eV on average (6% of the mean size, and at most 0.20 eV), and the change in the work of separation by 0.05 eV on average (5% of the mean size, and at most 0.39 eV). Harder searches on other potentials found a form over 0.05 eV lower, in the bulk or at the boundary, in none of 40 random cases, and on the faces in 1 of 40.", "lab_check": "This sort missed its lab check, of segregation energies in metals. Differences between guests' enthalpies in one metal were off by 0.43 eV, or 139% of their measured size. The median of three of our higher-energy boundaries stood for a polycrystal. Ours is the lowest site's energy at 0 K, while a measurement is made hot, and averages over many sites.", "clean_boundary": {"method": "r²SCAN", "crystal": "fcc", "sigma": 9, "disorientation_deg": 38.94, "energy_J_m2": 0.664, "excess_volume_A": 0.12, "work_of_separation_J_m2": 3.12, "roomiest_hole_radius_A": 1.9, "roomiest_hole_radius_in_the_bulk_A": 1.79, "repeat_in_coincidence_cells": 1, "found_by": "A search of 12,279 trials on interatomic potentials, ranked by the learned PET-MAD, varied the grains' slide, the boundary's number of atoms and its repeat, at the crystal's composition. r²SCAN relaxed the lowest candidates, and this is the lowest of those that ended soundly, or the simplest that ties with it."}, "in_the_perfect_crystal": [{"form": "in place of Cu", "r²SCAN": {"site_without_the_guest": {"neighbours": "12 Cu at a mean 2.53 Å", "Voronoi_volume_A3": 11.4}, "guest_to_neighbours_A": {"Cu": [2.52, 2.52, 2.52, 2.52, 2.52, 2.52, 2.52, 2.52, 2.52, 2.52, 2.52, 2.52]}, "guest_Voronoi_volume_A3": 11.3, "largest_move_of_the_host_A": 0.02, "guest_Bader_charge_e": 0.1}}], "at_the_boundary": [{"form": "in place of Cu, on the plane", "such_places_per_nm2": 7.37, "r²SCAN": {"site_without_the_guest": {"neighbours": "12 Cu at a mean 2.54 Å", "Voronoi_volume_A3": 11.5}, "guest_to_neighbours_A": {"Cu": [2.41, 2.41, 2.44, 2.44, 2.5, 2.51, 2.53, 2.53, 2.62, 2.62, 2.65, 2.65]}, "guest_Voronoi_volume_A3": 11.3, "largest_move_of_the_host_A": 0.04, "guest_Bader_charge_e": 0.1, "segregation_energy_eV": -0.12}}, {"form": "in place of Cu, 1.6 Å from the plane (the tightest site)", "such_places_per_nm2": 7.37, "r²SCAN": {"site_without_the_guest": {"neighbours": "12 Cu at a mean 2.52 Å", "Voronoi_volume_A3": 11.3}, "guest_to_neighbours_A": {"Cu": [2.41, 2.41, 2.47, 2.47, 2.49, 2.49, 2.52, 2.52, 2.53, 2.53, 2.64, 2.71]}, "guest_Voronoi_volume_A3": 11.2, "largest_move_of_the_host_A": 0.04, "guest_Bader_charge_e": 0.11, "segregation_energy_eV": -0.12}}, {"form": "in place of Cu, 0.6 Å from the plane", "such_places_per_nm2": 7.37, "r²SCAN": {"site_without_the_guest": {"neighbours": "11 Cu at a mean 2.51 Å", "Voronoi_volume_A3": 11.6}, "guest_to_neighbours_A": {"Cu": [2.4, 2.4, 2.42, 2.44, 2.45, 2.45, 2.52, 2.52, 2.53, 2.53, 2.75]}, "guest_Voronoi_volume_A3": 11.4, "largest_move_of_the_host_A": 0.04, "guest_Bader_charge_e": 0.16, "segregation_energy_eV": -0.11}}, {"form": "in place of Cu, 3.0 Å from the plane", "such_places_per_nm2": 7.37, "r²SCAN": {"site_without_the_guest": {"neighbours": "11 Cu at a mean 2.49 Å", "Voronoi_volume_A3": 11.4}, "guest_to_neighbours_A": {"Cu": [2.44, 2.44, 2.45, 2.45, 2.47, 2.47, 2.47, 2.47, 2.47, 2.53, 2.53]}, "guest_Voronoi_volume_A3": 11.2, "largest_move_of_the_host_A": 0.03, "guest_Bader_charge_e": 0.16, "segregation_energy_eV": -0.05}}, {"form": "in place of Cu, 2.1 Å from the plane", "such_places_per_nm2": 7.37, "r²SCAN": {"site_without_the_guest": {"neighbours": "11 Cu at a mean 2.50 Å", "Voronoi_volume_A3": 11.5}, "guest_to_neighbours_A": {"Cu": [2.41, 2.43, 2.43, 2.47, 2.47, 2.48, 2.48, 2.51, 2.52, 2.53, 2.53]}, "guest_Voronoi_volume_A3": 11.3, "largest_move_of_the_host_A": 0.03, "guest_Bader_charge_e": 0.16, "segregation_energy_eV": -0.03}}, {"form": "in place of Cu, 1.0 Å from the plane", "such_places_per_nm2": 7.37, "r²SCAN": {"site_without_the_guest": {"neighbours": "12 Cu at a mean 2.55 Å", "Voronoi_volume_A3": 11.6}, "guest_to_neighbours_A": {"Cu": [2.4, 2.4, 2.41, 2.48, 2.48, 2.52, 2.52, 2.61, 2.62, 2.66, 2.66, 2.67]}, "guest_Voronoi_volume_A3": 11.5, "largest_move_of_the_host_A": 0.05, "guest_Bader_charge_e": 0.11, "segregation_energy_eV": -0.03}}, {"form": "in place of Cu, 2.0 Å from the plane (the roomiest site)", "such_places_per_nm2": 7.37, "r²SCAN": {"site_without_the_guest": {"neighbours": "13 Cu at a mean 2.64 Å", "Voronoi_volume_A3": 12.6}, "guest_to_neighbours_A": {"Cu": [2.5, 2.5, 2.62, 2.62, 2.62, 2.63, 2.63, 2.64, 2.65, 2.65, 2.68, 2.68, 2.75]}, "guest_Voronoi_volume_A3": 12.4, "largest_move_of_the_host_A": 0.04, "guest_Bader_charge_e": 0.03, "segregation_energy_eV": 0.21}}], "lowest_form": {"segregation_energy_eV": {"r²SCAN": -0.12, "PBEsol": -0.12, "RPBE": -0.09}, "agreement": "The methods agree on the sign. In r²SCAN, PBEsol and RPBE the boundary binds the guest. They span 0.03 eV, or 25% of the largest."}, "cohesion": {"method": "The cell is parted at the weakest cut that was found for the clean boundary (others may be as weak) by 13 Å of vacuum, with a dipole correction, and relaxed. The change in the work of separation is the guest's energy on the faces less that in its lowest form at the boundary (Rice and Wang's measure), so a positive one strengthens it and a negative one embrittles it. This is ideal brittle parting, with no plasticity, and it matters only as far as the guest gathers there. r²SCAN relaxed 4 of the potential's forms on the faces.", "lab_check": "This sort passed its lab check, of the sign of a guest's effect on cohesion in metals. Most of those measurements are loose, and the size of the change is unchecked.", "with_the_guest_in_its_lowest_form_on_or_just_under_either_face": {"form": "in place of Cu, 1.0 Å beneath the outermost plane of a face, though open to the vacuum", "r²SCAN": {"site_without_the_guest": {"neighbours": "9 Cu at a mean 2.54 Å"}, "guest_to_neighbours_A": {"Cu": [2.49, 2.49, 2.5, 2.5, 2.52, 2.52, 2.54, 2.54, 2.57]}, "largest_move_of_the_host_A": 0.09, "guest_Bader_charge_e": 0.0, "change_in_work_function_eV": 0.02, "segregation_energy_eV": -0.35}, "change_in_work_of_separation_eV_per_guest": {"r²SCAN": -0.23, "PBEsol": -0.18, "RPBE": -0.1}, "at_this_coverage": {"r²SCAN": {"J_m2": -0.03, "percent_of_the_clean_work": -1.1}}, "agreement": "The methods agree on the sign. In r²SCAN, PBEsol and RPBE it lowers the work of separation of the boundary. They span 0.13 eV, or 57% of the largest."}, "with_the_guest_left_where_that_cut_finds_it": {"form": "in place of Cu, in the outermost plane of a face", "r²SCAN": {"site_without_the_guest": {"neighbours": "8 Cu at a mean 2.52 Å"}, "guest_to_neighbours_A": {"Cu": [2.43, 2.43, 2.47, 2.47, 2.52, 2.52, 2.54, 2.54]}, "largest_move_of_the_host_A": 0.07, "guest_Bader_charge_e": -0.02, "change_in_work_function_eV": 0.09, "segregation_energy_eV": -0.35}, "change_in_work_of_separation_eV_per_guest": {"r²SCAN": -0.22, "PBEsol": -0.16, "RPBE": -0.07}, "at_this_coverage": {"r²SCAN": {"J_m2": -0.03, "percent_of_the_clean_work": -1.0}}, "agreement": "The methods agree on the sign. In r²SCAN, PBEsol and RPBE it lowers the work of this parting, which isn't the easiest. They span 0.15 eV, or 68% of the largest."}}, "structure": {"about": "The lowest form at the boundary, relaxed in r²SCAN, in Å, from the guest outwards. The boundary is normal to z.", "cell": [[10.113, 0.0, 0.0], [5.057, 10.727, 0.0], [0.0, 0.0, 22.992]], "atoms": "Si 0.00 0.00 0.00; Cu 1.24 1.37 -1.54; Cu -1.24 1.37 -1.54; Cu -1.25 -2.00 0.61; Cu 1.25 -2.00 0.61; Cu -1.25 -0.11 2.16; Cu 1.26 -0.11 2.17; Cu 2.53 0.01 -0.01; Cu -2.53 0.01 -0.01; Cu 1.25 2.05 1.04; Cu -1.26 2.05 1.04; Cu -1.26 -1.22 -1.99; Cu 1.26 -1.22 -1.99; Cu 0.00 3.37 -0.59; Cu 0.00 -3.35 -1.00; Cu 0.00 0.53 -3.58; Cu 0.00 1.81 3.19; Cu 1.26 -2.40 3.05; Cu -1.27 -2.40 3.05; Cu 0.00 2.96 -3.01; Cu 2.53 3.35 -0.58; Cu -2.53 3.35 -0.58; Cu 0.00 -3.97 1.60; Cu -2.53 -3.32 -0.99; Cu 2.53 -3.32 -0.99; Cu 0.00 -0.63 4.25; Cu 3.79 1.39 -1.56; Cu -3.79 1.39 -1.56; Cu -3.79 -2.01 0.62; Cu 3.79 -2.01 0.62; Cu -3.79 -0.11 2.17; Cu 3.79 -0.11 2.17; Cu 2.53 0.53 -3.55; Cu -2.53 0.53 -3.55; Cu 3.79 2.05 1.04; Cu -3.79 2.05 1.04; Cu 2.53 1.80 3.18; Cu -2.53 1.80 3.18; Cu -3.79 -1.22 -1.99; Cu 3.79 -1.22 -1.99; Cu 0.00 4.15 2.04; Cu 0.00 -1.77 -4.28; Cu 2.52 2.95 -3.00; Cu -2.52 2.95 -3.00; Cu 1.26 -3.57 -3.13; Cu -1.26 -3.57 -3.14; Cu 2.52 -3.96 1.60; Cu -2.53 -3.96 1.60; Cu 2.52 -0.63 4.24; Cu -2.53 -0.63 4.24; Cu 5.06 0.01 -0.01; Cu 2.52 4.15 2.03; Cu -2.53 4.15 2.03; Cu 2.52 -1.76 -4.28; Cu -2.53 -1.76 -4.28; Cu 3.79 -2.40 3.04; Cu -3.79 -2.40 3.04; Cu -1.27 -5.36 0.06; Cu 1.26 1.23 5.27; Cu -1.27 1.23 5.27; Cu 1.26 2.26 -5.02; Cu -1.27 2.26 -5.02; Cu 0.00 5.26 -2.13; Cu 1.26 3.60 4.33; Cu -1.27 3.60 4.33; Cu 1.26 -0.05 -5.73; Cu -1.27 -0.05 -5.73; Cu 0.00 -3.10 5.06; Cu -3.79 -3.56 -3.14; Cu 5.06 3.35 -0.58; Cu -5.06 -3.31 -1.00; Cu 1.26 -4.84 3.60; Cu -1.27 -4.84 3.60; Cu 2.53 5.24 -2.13; Cu -2.53 5.24 -2.12; Cu 5.06 0.52 -3.55; Cu 5.06 1.80 3.18; Cu 2.53 -3.10 5.06; Cu 1.26 4.73 -4.20; Cu -2.53 -3.10 5.06; Cu -1.27 4.73 -4.20; Cu 1.26 -1.32 6.27; Cu -1.27 -1.32 6.27; Cu -3.79 -5.35 0.06; Cu 5.06 2.95 -3.00; Cu 3.79 1.23 5.27; Cu -3.80 1.23 5.27; Cu -5.06 -3.97 1.60; Cu -5.06 -0.63 4.25; Cu 0.00 -4.15 -5.22; Cu 3.79 2.26 -5.02; Cu -3.79 2.26 -5.02; Cu 3.79 3.60 4.33; Cu 5.06 4.14 2.04; Cu -5.06 -1.77 -4.28; Cu 3.79 -0.05 -5.72; Cu -3.80 -0.05 -5.72; Cu 1.26 -2.36 -6.43; Cu -1.27 -2.36 -6.43; Cu -3.79 -4.83 3.60; Cu 2.52 -4.14 -5.22; Cu -2.53 -4.14 -5.22; Cu -0.01 3.01 6.47; Cu -0.01 0.53 7.29; Cu -0.01 1.67 -7.17; Cu 3.79 4.73 -4.20; Cu 0.00 4.04 -6.23; Cu 3.79 -1.32 6.27; Cu -3.80 -1.32 6.27; Cu 2.52 3.01 6.47; Cu -2.54 3.01 6.47; Cu 5.06 5.23 -2.13; Cu 2.52 0.53 7.29; Cu -2.54 0.53 7.29; Cu 2.52 1.67 -7.17; Cu -2.54 1.67 -7.17; Cu -5.06 -3.10 5.06; Cu 3.79 -2.36 -6.43; Cu -3.80 -2.36 -6.43; Cu 2.52 4.04 -6.23; Cu -2.53 4.04 -6.23; Cu 0.00 5.32 5.77; Cu -6.32 -3.56 -3.14; Cu -0.01 -0.63 -7.90; Cu 1.26 -3.69 7.21; Cu -1.27 -3.69 7.21; Cu 2.53 5.32 5.77; Cu -2.53 5.32 5.77; Cu -6.32 -5.35 0.06; Cu 6.32 5.36 0.06; Cu 2.52 -0.63 -7.90; Cu -2.54 -0.63 -7.90; Cu -5.06 -4.14 -5.23; Cu 6.32 3.60 4.33; Cu -0.01 -1.89 8.36; Cu -6.32 -4.83 3.60; Cu 5.05 3.01 6.47; Cu 1.26 -4.83 -7.25; Cu -1.27 -4.83 -7.25; Cu 1.25 2.31 8.49; Cu 5.05 0.53 7.29; Cu -1.27 2.31 8.49; Cu 5.05 1.67 -7.17; Cu 2.52 -1.90 8.36; Cu -2.54 -1.89 8.36; Cu 6.32 4.73 -4.20; Cu -3.80 -3.69 7.21; Cu 5.05 4.04 -6.22; Cu -0.01 -3.06 -8.45; Cu 1.26 3.47 -8.32; Cu -1.27 3.47 -8.32; Cu 2.52 -3.06 -8.45; Cu 5.05 5.32 5.77; Cu 1.26 4.74 7.94; Cu -1.27 4.74 7.94; Cu -2.54 -3.06 -8.45; Cu -5.06 -0.63 -7.89; Cu 1.26 0.02 9.37; Cu -1.27 0.02 9.37; Cu -3.80 -4.83 -7.25; Cu 3.78 2.31 8.49; Cu -3.80 2.31 8.49; Cu 1.26 1.12 -9.46; Cu -1.27 1.12 -9.46; Cu 3.79 3.47 -8.32; Cu -5.06 -1.89 8.36; Cu 3.79 4.74 7.94; Cu 1.26 -1.49 -9.89; Cu -1.27 -1.49 -9.89; Cu 3.78 0.02 9.37; Cu -3.80 0.02 9.37; Cu 3.79 1.12 -9.46; Cu -3.80 1.12 -9.46; Cu -6.32 -3.69 7.21; Cu -5.06 -3.06 -8.45; Cu -0.01 -4.24 9.50; Cu -0.01 3.87 9.93; Cu 3.79 -1.49 -9.89; Cu -3.80 -1.49 -9.89; Cu 2.52 -4.24 9.50; Cu -2.53 -4.24 9.51; Cu -0.01 -5.35 -9.33; Cu -6.33 -4.83 -7.25; Cu 1.26 -2.15 10.50; Cu -1.27 -2.15 10.50; Cu -0.01 3.22 -10.46; Cu 2.52 3.87 9.93; Cu -2.54 3.87 9.93; Cu 6.31 3.47 -8.32; Cu 2.52 -5.35 -9.33; Cu -2.53 -5.35 -9.33; Cu 1.26 1.91 10.91; Cu -1.27 1.91 10.91; Cu 6.31 4.74 7.94; Cu 2.52 3.22 -10.46; Cu -2.54 3.22 -10.46; Cu 3.79 -2.15 10.50; Cu -3.80 -2.15 10.50; Cu -0.01 -3.45 -10.87; Cu -0.01 -0.10 -11.44; Cu -5.06 -4.24 9.50; Cu 2.52 -3.45 -10.87; Cu -2.54 -3.45 -10.87; Cu 3.79 1.91 10.91; Cu 2.52 -0.10 -11.44; Cu -3.80 1.91 10.91; Cu -2.54 -0.10 -11.44; Cu 5.05 3.87 9.93; Cu -5.06 -5.35 -9.33; Cu 5.05 3.22 -10.46; Cu -5.06 -3.45 -10.87; Cu -5.06 -0.10 -11.44; Cu 1.26 5.26 11.48; Cu -1.27 5.26 11.48; Cu 3.78 5.26 11.48; Cu 6.31 5.26 11.48"}, "run_times": ["relaxations with the learned potential PET-MAD, which propose the guest's sites, 3 runs (108 to 216 atoms): 118 to 444 s each on 16 vCPUs (AMD EPYC, Intel Xeon).", "r²SCAN relaxation, 4 runs (108 to 109 atoms): 94 to 186 s each on 8 vCPUs (AMD EPYC).", "r²SCAN single point, with a search for lower electronic states, in the DFT code, 2 runs (108 atoms): 354 to 399 s each on 16 vCPUs (AMD EPYC).", "PBEsol stresses of the perfect crystal, for its lattice, in the DFT code (1 atoms): 4 s on 16 vCPUs (AMD EPYC).", "PBEsol single point, with a search for lower electronic states, in the DFT code, 2 runs (108 atoms): 319 to 565 s each on 8 vCPUs (AMD EPYC).", "RPBE stresses of the perfect crystal, for its lattice, in the DFT code (1 atoms): 5 s on 16 vCPUs (AMD EPYC).", "RPBE single point, with a search for lower electronic states, in the DFT code, 2 runs (108 atoms): 466 to 529 s each on 8 vCPUs (AMD EPYC).", "r²SCAN relaxation, 11 runs (216 to 217 atoms): 173 to 483 s each on 16 vCPUs (AMD EPYC, Intel Xeon).", "r²SCAN single point, with a search for lower electronic states, in the DFT code, 2 runs (216 atoms): 58 to 85 s each on one H200.", "r²SCAN single point, with a search for lower electronic states, in the DFT code, 7 runs (216 atoms): 729 to 2,533 s each on 32 vCPUs (AMD EPYC, Intel Xeon).", "PBEsol single point, with a search for lower electronic states, in the DFT code, 3 runs (216 atoms): 35 to 50 s each on one H100.", "PBEsol single point, with a search for lower electronic states, in the DFT code, 2 runs (216 atoms): 36 to 44 s each on one H200.", "RPBE single point, with a search for lower electronic states, in the DFT code, 3 runs (216 atoms): 37 to 48 s each on one H100.", "RPBE single point, with a search for lower electronic states, in the DFT code, 2 runs (216 atoms): 36 to 41 s each on one H200.", "r²SCAN relaxation (216 atoms): 21 s on one H200.", "r²SCAN relaxation, 5 runs (216 atoms): 16 to 22 s each on one H100.", "r²SCAN single point, with a search for lower electronic states, in the DFT code, 2 runs (216 atoms): 85 to 97 s each on one H100."]}